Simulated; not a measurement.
{"property": "cleavage with guests", "host": "NiAl", "host_structure": "B2", "plane": "(1 1 0)", "guest": "Ga on Al sites", "coverage": "2.16 per nm², which is 1 in 4 of the plane's own cells", "series": ["The cleavage of B2 NiAl on (1 1 0), with guests on Al sites, 1 in 4 cells", "The cleavage of B2 NiAl on (1 1 0), with Ga on Al sites"], "definition": "The guests lie in an ordered sheet at the cut. The work of separation is the energy to part the crystal at a cut, per unit area, and so is the sum of the two new faces' energies. The rigid one moves the two sides apart with no atom relaxed, and the traction is its slope with the opening. The relaxed work's change for each guest is the guest's energy on the new face less that in the crystal, which is the segregation energy in Rice and Wang's theory of embrittlement. A negative one weakens the crystal. The number of guests is fixed, as in a fast fracture, and every cell is neutral. The relaxed work takes them from their lowest form in the crystal to their lowest on a face, and the rigid one parts the crystal as it has relaxed around them. The rigid values are those of one cut. The cut one layer further along, or one that leaves the guests on the other half, can be weaker. Other defects of the same atoms in the crystal, such as an interstitial guest beside a vacancy, weren't searched, and may be lower. The z axis is the plane's normal, so a slab's upper face is (1 1 0).", "method": "r²SCAN in VASP 6.6.1 (a patched build), on 56 sites that are 14.2 Å thick, in a cell of 7.01 × 7.01 Å at 71°, with about 12.5 Å of vacuum once they're apart. The learned potential PET-MAD ranked the plane's cuts, of which r²SCAN's lowest was taken, and searched the clean faces for a reconstruction in this cell. It then relaxed the guest from the faces' outermost Al sites, and from each sort of Al site in the crystal, in 22 relaxations. r²SCAN relaxed the lowest forms, and every value and structure here is DFT's. In the crystal the plane's lattice and the cell's lean were held, and its height relaxed on the coarser mesh, so the traction at no opening isn't quite zero. The guest was given no moment of its own in its relaxations. In the guest's relaxations, the host's own atoms were given moments only on a face whose clean form has some. Proposed forms in which a layer peels off were left out, since in a metastable crystal they begin another phase. So were clean faces on which the search's heat or hard shakes had put an atom on another element's site, or sunk one metal below another, which takes diffusion. The slab's middle, with 8 of its atoms, was held as in the crystal. The rest was relaxed on 15 k-points, and the energy is on 36 k-points, with Methfessel–Paxton smearing of 0.2 eV and, where its faces differ, a dipole correction. A relaxation had that only if the slab has a gap and its two vacuum levels differ by over 1 eV. The closed cell has the same points in the plane, and its cut was opened by lengthening its third vector, with fewer points along that as it opens, which can move the curve's tail by up to 3% of the work. All values are from plane waves to 600 eV and the PAW datasets Ni_sv_GW, Al and Ga_h. Stresses were corrected for the basis's Pulay stress. Moments, parallel on each face, were tried on any d elements among the atoms that lose bonds. A magnetic state is given if it's over 4 meV lower, so where moments are just setting in, a traction can be too high by a few per cent of the peak. PBEsol, RPBE and r²SCAN+rVV10 repeated the key energies, and the traction at r²SCAN's peak, as single points on its structures, strained to their own lattices, but for r²SCAN+rVV10, which is on r²SCAN's. The other functionals had the starting moments of r²SCAN's magnetic states, and tried no others. Bader's charges are from critic2. Neighbours are listed out to 3.02 Å, or to 1.22 times the nearest one's distance if that is more, and gaps are those on the k-mesh. There is no spin–orbit coupling, zero-point motion or temperature.", "known_errors": "Values of this sort haven't been checked against measurements. In a few tests, a finer k-mesh, a thicker slab or single points in a second code, our DFT code, moved a guest's change in the relaxed work by about 0.01 eV, or under 1% of its cell's work. A harder search of 9 random cases moved none by over 0.01 eV. Those forms are included, but a face, or a guest on a site, may have a lower one too. The changes in the rigid work and the traction depend far more on the guest's form, and on how it lies to the cut: with N in AlN, two equally low forms give the first as 0.0 and −1.0 eV. ", "change_in_the_relaxed_work_eV_per_guest": {"r2SCAN": -0.39, "PBEsol": -0.35, "RPBE": -0.45, "r2SCAN+rVV10": -0.36}, "agreement_on_that_change": "The methods agree on the sign. They span 0.1 eV, or 26% of their mean size.", "change_in_the_relaxed_work_percent": {"r2SCAN": -3.8, "PBEsol": -3.4, "RPBE": -5.2, "r2SCAN+rVV10": -3.1}, "change_in_the_rigid_work_eV_per_guest": {"r2SCAN": -0.38, "PBEsol": -0.33, "RPBE": -0.4, "r2SCAN+rVV10": -0.35}, "change_in_the_peak_traction_percent": {"r2SCAN": -3.0, "PBEsol": -3.0, "RPBE": -3.9, "r2SCAN+rVV10": -2.2}, "agreement_on_the_traction's_change": "The methods agree on the sign. They span 1.7 percentage points, or 56% of their mean size.", "relaxed_work_of_separation_J_per_m2": {"with_guests": {"r2SCAN": 3.42, "PBEsol": 3.5, "RPBE": 2.73, "r2SCAN+rVV10": 3.91}, "clean": {"r2SCAN": 3.55, "PBEsol": 3.62, "RPBE": 2.88, "r2SCAN+rVV10": 4.03}}, "peak_traction_GPa": {"with_guests": {"r2SCAN": 27.1, "PBEsol": 26.2, "RPBE": 22.0, "r2SCAN+rVV10": 28.4}, "clean": {"r2SCAN": 28.0, "PBEsol": 27.0, "RPBE": 22.9, "r2SCAN+rVV10": 29.0}}, "cut": {"bonds_broken_in_the_cell": "16 Ni–Al of 2.48 Å, 8 Ni–Ni of 2.86 Å, 8 Al–Al of 2.86 Å", "outermost_atoms": "4 Ni + 4 Al on both faces", "gap_between_its_atomic_planes_ang": 2.02}, "perfect_crystal_r2SCAN": {"space_group": "Pm-3m (221)", "conventional_cell_to_which_the_indices_refer": {"a_ang": 2.86}, "atoms": [{"element": "Ni", "neighbours_ang": "8 Al at 2.477, 6 Ni at 2.860", "bader_charge_e": -1.86}, {"element": "Al", "neighbours_ang": "8 Ni at 2.477, 6 Al at 2.860", "bader_charge_e": 1.86}]}, "guest_in_the_crystal_r2SCAN": {"distance_from_the_cut's_middle_ang": 1.01, "neighbours_ang": "8 Ni at 2.480, 6 Al at 2.869", "bader_charge_e": 0.2, "expansion_along_the_normal_ang": 0.0, "starts_on_the_coarser_mesh": [{"start": "one of the search's", "ended": "as the one given"}], "structure": {"cell_ang": [[5.721, -4.045, 0.0], [5.721, 4.045, 0.0], [0.0, -2.023, 14.162]], "atoms_ang": ["Ni 0.000 2.024 1.014", "Al -1.430 0.006 1.018", "Ni 0.000 4.044 3.035", "Al -1.430 2.022 3.037", "Ni 0.000 6.067 5.058", "Al -1.430 4.045 5.058", "Ni 0.000 8.091 7.081", "Al -1.430 6.068 7.081", "Ni 0.000 10.113 9.103", "Al -1.430 8.091 9.102", "Ni 0.001 12.135 11.125", "Al -1.430 10.107 11.121", "Ni 0.001 14.160 13.151", "Ni 2.859 2.024 1.014", "Al 1.430 0.001 1.013", "Ni 2.860 4.045 3.036", "Al 1.432 2.022 3.034", "Ni 2.860 6.067 5.058", "Al 1.430 4.045 5.058", "Ni 2.860 8.091 7.082", "Al 1.430 6.068 7.081", "Ni 2.860 10.114 9.104", "Al 1.432 8.091 9.105", "Ni 2.861 12.135 11.125", "Al 1.430 10.112 11.127", "Ni 2.859 14.157 13.151", "Al 1.440 12.136 13.151", "Ni 5.722 2.024 1.014", "Al 4.291 -0.004 1.018", "Ni 5.721 4.045 3.036", "Al 4.291 2.023 3.036", "Ni 5.721 6.067 5.058", "Al 4.291 4.044 5.058", "Ni 5.721 8.091 7.082", "Al 4.291 6.069 7.081", "Ni 5.721 10.114 9.104", "Al 4.291 8.091 9.104", "Ni 5.721 12.135 11.125", "Al 4.291 10.118 11.122", "Ni 5.722 14.157 13.151", "Al 4.291 12.136 13.151", "Ni 8.582 2.024 1.014", "Al 7.151 0.001 1.013", "Ni 8.581 4.044 3.035", "Al 7.150 2.022 3.034", "Ni 8.581 6.067 5.058", "Al 7.151 4.045 5.058", "Ni 8.581 8.091 7.081", "Al 7.151 6.068 7.081", "Ni 8.581 10.113 9.103", "Al 7.150 8.091 9.105", "Ni 8.580 12.135 11.125", "Al 7.151 10.112 11.127", "Ni 8.580 14.160 13.151", "Al 7.141 12.136 13.151", "Ga -1.430 12.136 13.151"]}}, "guest_on_a_face_r2SCAN": {"face": "upper", "height_over_the_host's_outermost_atom_ang": 0.09, "neighbours_ang": "4 Ni at 2.474, 2 Ni at 2.637, 2 Al at 2.881, 2 Al at 2.972", "bader_charge_e": 0.15, "work_function_eV": 4.88, "starts_on_the_coarser_mesh": [{"start": "one of the search's", "ended": "as the one given"}], "structure": {"cell_ang": [[5.721, -4.045, 0.0], [5.721, 4.045, 0.0], [0.0, 0.0, 24.6]], "atoms_ang": ["Ni 0.000 2.024 6.354", "Al -1.430 0.001 6.176", "Ni 0.000 4.046 8.297", "Al -1.430 2.023 8.260", "Ni 0.000 6.068 10.274", "Al -1.430 4.046 10.302", "Ni 0.000 8.091 12.318", "Al -1.430 6.069 12.318", "Ni 0.002 10.115 14.360", "Al -1.430 8.091 14.332", "Ni 0.004 12.137 16.339", "Al -1.430 10.117 16.372", "Ni -0.010 14.146 18.291", "Ni 2.860 2.023 6.354", "Al 1.430 0.001 6.175", "Ni 2.860 4.046 8.297", "Al 1.430 2.023 8.260", "Ni 2.860 6.069 10.274", "Al 1.430 4.046 10.302", "Ni 2.860 8.091 12.318", "Al 1.430 6.069 12.318", "Ni 2.858 10.113 14.360", "Al 1.431 8.091 14.339", "Ni 2.869 12.137 16.341", "Al 1.430 10.114 16.385", "Ni 2.870 14.172 18.291", "Al 1.449 12.137 18.450", "Ni 5.721 2.023 6.354", "Al 4.290 0.001 6.176", "Ni 5.721 4.046 8.297", "Al 4.290 2.024 8.260", "Ni 5.721 6.069 10.274", "Al 4.290 4.046 10.302", "Ni 5.721 8.091 12.318", "Al 4.290 6.069 12.318", "Ni 5.723 10.113 14.360", "Al 4.290 8.091 14.336", "Ni 5.712 12.137 16.341", "Al 4.290 10.111 16.372", "Ni 5.711 14.172 18.291", "Al 4.290 12.137 18.459", "Ni 8.581 2.024 6.354", "Al 7.151 0.001 6.175", "Ni 8.581 4.046 8.297", "Al 7.151 2.023 8.260", "Ni 8.581 6.068 10.274", "Al 7.151 4.046 10.302", "Ni 8.581 8.091 12.318", "Al 7.151 6.069 12.318", "Ni 8.579 10.115 14.360", "Al 7.150 8.091 14.339", "Ni 8.577 12.137 16.339", "Al 7.151 10.114 16.385", "Ni 8.591 14.146 18.291", "Al 7.132 12.137 18.450", "Ga -1.430 12.137 18.552"]}}, "clean_slab_r2SCAN": {"work_function_eV": 4.87, "largest_move_from_the_crystal's_sites_ang": 0.11}, "rigid_opening_with_guests_r2SCAN": {"columns": ["opening_ang", "energy_J_per_m2", "traction_GPa"], "rows": ["0 | 0.0 | 0.13", "0.25 | 0.315 | 21.6", "0.45 | 0.811 | 26.8", "0.52 | 0.999 | 27.1", "0.65 | 1.349 | 26.4", "0.9 | 1.964 | 22.5", "1.4 | 2.837 | 13.1", "2.2 | 3.375 | 3.35", "apart | 3.613 | –"]}, "rigid_opening_clean_r2SCAN": {"columns": ["opening_ang", "energy_J_per_m2", "traction_GPa"], "rows": ["0 | 0.0 | 0.17", "0.25 | 0.322 | 21.9", "0.45 | 0.831 | 27.7", "0.52 | 1.025 | 28.0", "0.65 | 1.386 | 27.3", "0.9 | 2.027 | 23.4", "1.4 | 2.935 | 13.7", "2.2 | 3.5 | 3.41", "apart | 3.744 | –"]}, "run_times": ["r²SCAN relaxation of the crystal, in VASP (2 atoms): 230 s on 16 vCPUs (AMD EPYC).", "a search of cuts and their faces on the learned potential PET-MAD (14 atoms): 77 s on 16 vCPUs (AMD EPYC).", "r²SCAN relaxation of a slab, in VASP (14 atoms): 1,736 s on 16 vCPUs (AMD EPYC).", "r²SCAN trial of moments, in VASP (14 atoms): 523 s on 16 vCPUs (AMD EPYC).", "r²SCAN relaxation of a slab, from a shake, in VASP (14 atoms): 1,610 s on 16 vCPUs (AMD EPYC).", "a search of faces in a wider cell on the learned potential PET-MAD (56 atoms): 253 s on 16 vCPUs (Intel Xeon).", "r²SCAN relaxation of a slab, in VASP, 3 runs (56 atoms): 1,291 to 3,708 s each on 32 vCPUs (AMD EPYC).", "r²SCAN trial of moments, in VASP (56 atoms): 5,514 s on 32 vCPUs (Intel Xeon).", "r²SCAN relaxation of a slab, from a shake, in VASP (56 atoms): 6,139 s on 32 vCPUs (AMD EPYC).", "a search of a guest's sites on the learned potential PET-MAD (56 atoms): 77 s on 16 vCPUs (AMD EPYC).", "r²SCAN single point of the closed cell, in VASP, 3 runs (56 atoms): 1,421 to 3,765 s each on 32 vCPUs (AMD EPYC, Intel Xeon).", "r²SCAN single point of a slab, in VASP, 4 runs (56 atoms): 3,327 to 13,574 s each on 32 vCPUs (AMD EPYC).", "r²SCAN single point of a partly opened cut, in VASP, 14 runs (56 atoms): 2,170 to 10,158 s each on 32 vCPUs (AMD EPYC, Intel Xeon).", "PBEsol relaxation of the crystal, in VASP (2 atoms): 21 s on 16 vCPUs (AMD EPYC).", "PBEsol single point of the closed cell, in VASP, 2 runs (56 atoms): 2,801 to 3,093 s each on 32 vCPUs (AMD EPYC, Intel Xeon).", "PBEsol single point of a slab, in VASP, 4 runs (56 atoms): 1,531 to 4,107 s each on 32 vCPUs (AMD EPYC, Intel Xeon).", "PBEsol single point of a partly opened cut, in VASP, 2 runs (56 atoms): 1,914 to 2,161 s each on 32 vCPUs (AMD EPYC, Intel Xeon).", "RPBE relaxation of the crystal, in VASP (2 atoms): 35 s on 16 vCPUs (AMD EPYC).", "RPBE single point of the closed cell, in VASP, 2 runs (56 atoms): 1,835 to 2,326 s each on 32 vCPUs (AMD EPYC).", "RPBE single point of a slab, in VASP, 4 runs (56 atoms): 2,106 to 4,043 s each on 32 vCPUs (AMD EPYC, Intel Xeon).", "RPBE single point of a partly opened cut, in VASP, 2 runs (56 atoms): 2,249 to 2,433 s each on 32 vCPUs (AMD EPYC, Intel Xeon).", "r²SCAN+rVV10 single point of the closed cell, in VASP, 2 runs (56 atoms): 1,613 to 4,391 s each on 32 vCPUs (AMD EPYC).", "r²SCAN+rVV10 single point of a slab, in VASP, 4 runs (56 atoms): 2,456 to 10,773 s each on 32 vCPUs (AMD EPYC, Intel Xeon).", "r²SCAN+rVV10 single point of a partly opened cut, in VASP, 2 runs (56 atoms): 2,231 to 5,519 s each on 32 vCPUs (AMD EPYC, Intel Xeon).", "r²SCAN relaxation of the crystal with its guest, in VASP (56 atoms): 1,668 s on 32 vCPUs (Intel Xeon)."]}